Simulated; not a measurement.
{"material": "R3m NiS(11-20) on Pnna GeAsSe(001)", "family": "metals on semiconductors and insulators", "design": {"substrate": "GeAsSe", "film": "NiS", "fit": 1}, "method": "One abrupt interface between two stoichiometric slabs in vacuum, at 0 K, with the film strained to the substrate. Indices are on the axes of each space group's standard setting. Each crystal was relaxed beforehand in r²SCAN+rVV10 in VASP. The learned potential PET-MAD ranked its faces and endings, and with D3 chose the arrangement, and but for magnetic metals and some other magnets set the film's thinning and inner displacements and each slab's far face, which DFT holds as they are. r²SCAN+rVV10 in our DFT code (PAW, 480 eV, dipole correction) relaxed up to 6 Å on each side of the interface, and the same atoms of each slab alone, for up to three pairs of endings. The values are those of the pair with the highest work of separation less the cost of its two cuts, which is the potential's less what the bare slabs gain in DFT. Band edges are those of the unstrained bulk crystals in HSE06, plus any spin–orbit shift from r²SCAN in VASP, lined up by the atoms' potentials in each slab's middle, and followed to the interface along any field there.", "check_against_measurements": {"summary": "The barriers were compared with published measurements on 249 pairs, whatever face was measured and with a pair's two barriers related by its measured gap, and were 0.45 eV off for electrons and 0.53 for holes (root mean square), with the largest misses on wide gaps. Their differences between two substrates under one metal beat predicting none, though for electrons only narrowly without the gaps of over 5 eV, but those between two metals on one substrate didn't: they were 0.44 eV off against 0.38, though 70% of those measured at 0.2 eV or more had the right sign. The works were compared with those of 62 pairs, mostly from liquid drops on ceramics or glass and then raised by 28% (the median by which the solid metals' calculated surface energies exceed their liquids' measured surface tensions), and were 0.76 J/m² too high on average, most of all on nitrides, SiC and diamond, and their differences were worse than predicting none (1.04 against 0.54 J/m²). The dipole is unchecked. Where two metals' barriers were calculated to differ by 0.65 eV or more, the measured difference was typically a third of that, so a ranking of metals is the calculation's, and may not hold in real contacts. The 25 electron barriers that were calculated at 0.6 eV or less, with 1.5 eV or more for holes, were 0.5 eV too low on average. About a fifth of the library was added after this comparison: most of its magnets, ordered alloys and semimetals, every crystal of over 24 atoms, and those with Pr, Nd or a noble gas. Eleven electron barriers with those metals, seven of them Cr's, were then 0.77 eV off, or 0.43 without Cr on BN, which was 2.2 eV too low. Three more were stopped unfinished.", "properties": {"electron barrier": {"bar": "missed, with an error in a change of substrate of 0.63 eV, against a bar of 0.40 and 1.31 for predicting no change", "least_change_taken_as_resolved": "0.65 eV"}, "hole barrier": {"bar": "missed, with an error in a change of substrate of 0.80 eV, against a bar of 0.40 and 1.71 for predicting no change", "least_change_taken_as_resolved": "0.8 eV"}}, "failed": {"a barrier's change between two metals on one substrate": "an error of 0.44 eV, against a bar of 0.40 and 0.38 for predicting no change", "work of separation": "an error in a change of 1.04 J/m², against a bar of 0.45 and 0.54 for predicting no change"}}, "known_limit": "Against measurements of liquid metals on crystals with a gap, this method's works of separation did worse than predicting no change. They are those of ideal, clean faces, and can be many times the measured ones, above all on diamond, SiC and nitrides.", "warnings": ["Nothing tests how far the two crystals would react in time, or whether this interface could be grown. Other faces, endings or oxygen contents can give very different values."], "substrate": {"formula": "GeAsSe", "space_group": "Pnna", "lattice_lengths_A": [5.091, 10.189, 11.843], "face": "(001)", "cells_in_the_ending": 1, "outer_planes_before_relaxing": "As₂Se₂, Ge₃ at 1.6 Å, Ge at 1.8 Å", "on_the_relaxed_bare_face": "each element's outermost atom lies at a depth of 0.0 Å for Se, 0.3 Å for As and 1.5 Å for Ge", "hse06_gap_eV": 2.28, "r2scan_rvv10_gap_without_spin_orbit_coupling_eV": 1.83, "spin_orbit_coupling_included": true, "bare_ionisation_energy_eV": 6.04, "bare_electron_affinity_eV": 3.76}, "film": {"formula": "NiS", "space_group": "R3m", "lattice_lengths_A": [9.471, 9.471, 3.118], "face": "(11-20)", "cells_in_the_ending": 1, "outer_planes_before_relaxing": "S, Ni at 0.3 Å, NiS at 1.6 Å, Ni at 2.8 Å", "on_the_relaxed_bare_face": "each element's outermost atom lies at a depth of 0.0 Å for S and 0.8 Å for Ni", "note": "The lattice lengths are the unstrained crystal's, and the bare levels the strained film's.", "bare_work_function_eV": 5.78}, "fit": "6 cells of NiS(11-20) on 2 of GeAsSe(001), with [1-108] along [100], in 103.7 Å² and 204 atoms; the film is strained by +4.6% and −3.1% in the plane and +0.0% along its normal", "values": {"electron_barrier_eV": 1.67, "hole_barrier_eV": 0.6, "work_of_separation_J_per_m2": 0.26, "shortest_distance_across_A": 3.35, "interface_dipole_eV": 0.35}, "standard_errors": {}, "definitions": {"electron_barrier_eV": "The substrate's conduction edge less the Fermi level.", "hole_barrier_eV": "The Fermi level less the substrate's valence edge.", "work_of_separation_J_per_m2": "The energy to part the interface into two relaxed slabs, with the film still strained.", "shortest_distance_across_A": "The shortest distance between an atom of the substrate and one of the film.", "interface_dipole_eV": "How far joining raises the film's levels against the substrate's, from where a common vacuum level puts them."}, "search": ["the learned potential PET-MAD, with D3's dispersion, relaxed 48 placings of 3 pairs of endings, and has a work of separation of 0.27 J/m² for this one", "GeAsSe ends, before relaxing and in one cell of its face, in As₂Se₂, Ge₃ at 1.6 Å, Ge at 1.8 Å", "NiS ends, before relaxing and in one cell of its face, in S, Ni at 0.3 Å, NiS at 1.6 Å, Ni at 2.8 Å"], "other_endings": ["in the same DFT with NiS ending in NiS, Ni at 1.2 Å, S at 1.6 Å, which ranks 0.14 J/m² behind: electron barrier 1.32 eV, hole barrier 0.95 eV, dipole +0.24 eV and work of separation 0.24 J/m², with a bare work function of 5.33 eV for NiS and S–Se nearest across (its joined cell's furthest atom, of Ni, moved 1.32 Å; less sure, for a rearranged joined cell)", "in the same DFT with NiS ending in Ni, S at 0.3 Å, S at 1.9 Å, Ni at 2.2 Å, which ranks 0.20 J/m² behind: electron barrier 1.07 eV, hole barrier 1.21 eV, dipole +0.76 eV and work of separation 0.19 J/m², with a bare work function of 5.59 eV for NiS and Ni–As nearest across (its joined cell's furthest atom, of Ni, moved 1.44 Å; less sure, for a rearranged joined cell and a rearranged bare slab)"], "bonding": "shortest distance across 3.35 Å (S–As, the film's atom first); contacts within 1.17 times their covalent radii and 0.7 Å of both atoms' shortest: none", "structure": {"cell_A": [[-10.182, 0.0, 0.0], [-5.091, -10.189, 0.0], [0.0, 0.0, 50.4]], "symbols": "Se Se As As Ge Ge Ge Ge As As Se Se Se Se As As Ge Ge Ge Ge As As Se Se Se Se As As Ge Ge Ge Ge As As Se Se Se Se As As Ge Ge Ge Ge As As Se Se Se Se As As Ge Ge Ge Ge As As Se Se Se Se As As Ge Ge Ge Ge As As Se Se Se Se As As Ge Ge Ge Ge As As Se Se Se Se As As Ge Ge Ge Ge As As Se Se S Ni Ni S Ni S S Ni Ni S Ni S S Ni Ni S Ni S S Ni Ni S Ni S S Ni Ni S Ni S S Ni Ni S Ni S S Ni Ni S Ni S S Ni Ni S Ni S S Ni Ni S Ni S S Ni Ni S Ni S S Ni Ni S Ni S S Ni Ni S Ni S S Ni Ni S Ni S S Ni Ni S Ni S S Ni Ni S Ni S S Ni Ni S Ni S S Ni Ni S Ni S S Ni Ni S Ni S", "substrate_atoms": 96, "positions_from_the_learned_potential_A": [[-5.44, -8.61, 6.57], [-7.28, -1.58, 6.57], [-9.78, -4.22, 6.85], [-8.03, -5.96, 6.85], [-1.27, -0.0, 8.05], [-8.66, -2.55, 8.25], [-9.15, -7.63, 8.25], [-6.36, -5.09, 8.45], [-9.78, -0.87, 9.65], [-8.04, -9.31, 9.65], [-5.46, -6.7, 9.93], [-7.26, -3.49, 9.93], [-9.82, -3.5, 12.55], [-8.0, -6.69, 12.55], [-5.49, -9.32, 12.78], [-7.24, -0.87, 12.78], [-8.91, -5.09, 14.04], [-6.59, -7.64, 14.21], [-6.14, -2.55, 14.21], [-3.82, 0.0, 14.39], [-5.49, -5.97, 15.64], [-7.24, -4.22, 15.64], [-9.82, -1.59, 15.87], [-8.0, -8.6, 15.87], [-5.46, -8.6, 18.47], [-7.27, -1.59, 18.47], [-9.78, -4.22, 18.71], [-8.04, -5.97, 18.71], [-1.27, 0.0, 19.96], [-8.69, -2.55, 20.13], [-9.13, -7.64, 20.13], [-6.36, -5.09, 20.31], [-9.78, -0.87, 21.56], [-8.04, -9.32, 21.56], [-5.46, -6.69, 21.79], [-7.27, -3.5, 21.79], [-9.81, -3.57, 24.37], [-8.05, -6.76, 24.44], [-5.52, -9.35, 24.65], [-7.2, -0.89, 24.68], [-8.92, -5.13, 25.9], [-6.61, -7.69, 26.09], [-6.13, -2.57, 26.11], [-3.81, -0.04, 26.32], [-5.48, -6.0, 27.48], [-7.24, -4.26, 27.51], [-9.78, -1.64, 27.69], [-7.93, -8.69, 27.8], [-10.53, -8.61, 6.57], [-2.19, -1.58, 6.57], [-4.69, -4.22, 6.85], [-13.13, -5.96, 6.85], [-6.36, -0.0, 8.05], [-3.57, -2.55, 8.25], [-4.06, -7.63, 8.25], [-11.45, -5.09, 8.45], [-4.69, -0.87, 9.65], [-13.13, -9.31, 9.65], [-10.56, -6.7, 9.93], [-2.17, -3.49, 9.93], [-4.73, -3.5, 12.55], [-13.09, -6.69, 12.55], [-10.58, -9.32, 12.78], [-2.15, -0.87, 12.78], [-3.82, -5.09, 14.04], [-11.68, -7.64, 14.21], [-11.23, -2.55, 14.21], [-8.91, 0.0, 14.39], [-10.58, -5.97, 15.64], [-2.15, -4.22, 15.64], [-4.73, -1.59, 15.87], [-13.09, -8.6, 15.87], [-10.55, -8.6, 18.47], [-2.18, -1.59, 18.47], [-4.69, -4.22, 18.71], [-13.13, -5.97, 18.71], [-6.36, 0.0, 19.96], [-3.6, -2.55, 20.13], [-4.04, -7.64, 20.13], [-11.46, -5.09, 20.31], [-4.69, -0.87, 21.56], [-13.13, -9.32, 21.56], [-10.55, -6.69, 21.79], [-2.18, -3.5, 21.79], [-4.71, -3.49, 24.43], [-13.08, -6.7, 24.38], [-10.56, -9.33, 24.71], [-2.16, -0.92, 24.68], [-3.82, -5.12, 25.87], [-11.71, -7.65, 26.09], [-11.2, -2.6, 26.04], [-8.91, -0.02, 26.23], [-10.59, -5.99, 27.5], [-2.14, -4.24, 27.47], [-4.76, -1.6, 27.81], [-13.15, -8.6, 27.73], [-3.56, -3.65, 43.83], [-6.64, -0.51, 43.04], [-3.52, -2.55, 41.92], [-4.66, -0.72, 42.22], [-7.6, -0.95, 40.6], [-4.6, -3.78, 40.36], [-4.67, -0.45, 38.83], [-5.02, -2.69, 38.48], [-6.29, -0.9, 37.22], [-5.55, -4.44, 37.22], [-5.02, -2.68, 35.97], [-4.68, -0.46, 35.62], [-4.6, -3.8, 34.1], [-7.58, -0.93, 33.85], [-3.55, -2.57, 32.54], [-4.67, -0.72, 32.21], [-6.65, -0.51, 31.38], [-3.6, -3.67, 30.63], [-11.2, -8.74, 43.83], [-4.09, -5.61, 43.04], [-11.16, -7.64, 41.92], [-12.3, -5.81, 42.22], [-5.05, -6.04, 40.6], [-12.24, -8.88, 40.36], [-12.3, -5.54, 38.83], [-12.66, -7.78, 38.48], [-3.75, -6.0, 37.22], [-13.19, -9.54, 37.22], [-12.66, -7.78, 35.97], [-12.31, -5.55, 35.62], [-12.26, -8.86, 34.06], [-5.08, -6.05, 33.86], [-11.12, -7.64, 32.51], [-12.3, -5.83, 32.22], [-4.1, -5.63, 31.4], [-11.18, -8.75, 30.59], [-8.65, -0.25, 43.83], [-6.64, -7.31, 43.04], [-13.71, -9.34, 41.92], [-4.66, -7.51, 42.22], [-7.6, -7.74, 40.6], [-9.69, -0.39, 40.36], [-4.67, -7.24, 38.83], [-5.02, -9.48, 38.48], [-6.29, -7.7, 37.22], [-10.64, -1.05, 37.22], [-5.02, -9.48, 35.97], [-4.68, -7.25, 35.63], [-9.68, -0.41, 34.11], [-7.58, -7.72, 33.86], [-13.76, -9.36, 32.55], [-4.68, -7.52, 32.23], [-6.66, -7.31, 31.42], [-8.68, -0.25, 30.63], [-6.11, -5.35, 43.83], [-9.18, -2.21, 43.04], [-6.07, -4.25, 41.92], [-7.21, -2.41, 42.22], [-10.14, -2.64, 40.6], [-7.15, -5.48, 40.36], [-7.21, -2.15, 38.83], [-7.56, -4.38, 38.48], [-8.84, -2.6, 37.22], [-8.1, -6.14, 37.22], [-7.56, -4.38, 35.97], [-7.22, -2.15, 35.62], [-7.16, -5.46, 34.08], [-10.16, -2.65, 33.86], [-6.06, -4.22, 32.55], [-7.22, -2.4, 32.22], [-9.2, -2.22, 31.4], [-6.12, -5.35, 30.67], [-1.02, -1.95, 43.83], [-9.18, -9.0, 43.04], [-0.98, -0.85, 41.92], [-7.21, -9.21, 42.22], [-10.14, -9.44, 40.6], [-2.06, -2.09, 40.36], [-7.21, -8.94, 38.83], [-2.47, -0.99, 38.48], [-8.84, -9.4, 37.22], [-3.01, -2.74, 37.22], [-2.47, -0.99, 35.97], [-7.22, -8.94, 35.62], [-2.07, -2.08, 34.07], [-10.18, -9.47, 33.84], [-0.95, -0.83, 32.54], [-7.22, -9.21, 32.24], [-9.17, -9.02, 31.38], [-1.06, -1.96, 30.64], [-8.65, -7.05, 43.83], [-11.73, -3.91, 43.04], [-8.62, -5.94, 41.92], [-9.75, -4.11, 42.22], [-2.51, -4.34, 40.6], [-9.69, -7.18, 40.36], [-9.76, -3.84, 38.83], [-10.11, -6.08, 38.48], [-11.39, -4.3, 37.22], [-10.64, -7.84, 37.22], [-10.11, -6.08, 35.97], [-9.77, -3.85, 35.63], [-9.69, -7.22, 34.1], [-2.51, -4.36, 33.85], [-8.66, -5.95, 32.56], [-9.78, -4.11, 32.23], [-11.75, -3.92, 31.4], [-8.69, -7.02, 30.65]], "relaxed_positions_A": [[-5.44, -8.61, 6.57], [-7.28, -1.58, 6.57], [-9.78, -4.22, 6.85], [-8.03, -5.96, 6.85], [-1.27, 0.0, 8.05], [-8.66, -2.55, 8.25], [-9.15, -7.63, 8.25], [-6.36, -5.09, 8.45], [-9.78, -0.87, 9.65], [-8.04, -9.31, 9.65], [-5.46, -6.7, 9.93], [-7.26, -3.49, 9.93], [-9.82, -3.5, 12.55], [-8.0, -6.69, 12.55], [-5.49, -9.32, 12.78], [-7.24, -0.87, 12.78], [-8.91, -5.09, 14.04], [-6.59, -7.64, 14.21], [-6.14, -2.55, 14.21], [-3.82, 0.0, 14.39], [-5.49, -5.97, 15.64], [-7.24, -4.22, 15.64], [-9.82, -1.59, 15.87], [-8.0, -8.6, 15.87], [-5.46, -8.6, 18.47], [-7.27, -1.59, 18.47], [-9.78, -4.22, 18.71], [-8.04, -5.97, 18.71], [-1.27, 0.0, 19.96], [-8.69, -2.55, 20.13], [-9.13, -7.64, 20.13], [-6.36, -5.09, 20.31], [-9.78, -0.87, 21.56], [-8.04, -9.32, 21.56], [-5.46, -6.69, 21.79], [-7.27, -3.5, 21.79], [-9.84, -3.56, 24.38], [-8.03, -6.75, 24.43], [-5.52, -9.36, 24.65], [-7.21, -0.88, 24.66], [-8.92, -5.13, 25.89], [-6.59, -7.68, 26.09], [-6.15, -2.56, 26.1], [-3.82, -0.03, 26.31], [-5.49, -5.98, 27.47], [-7.25, -4.25, 27.49], [-9.79, -1.65, 27.69], [-7.94, -8.66, 27.79], [-10.53, -8.61, 6.57], [-2.19, -1.58, 6.57], [-4.69, -4.22, 6.85], [-13.13, -5.96, 6.85], [-6.36, 0.0, 8.05], [-3.57, -2.55, 8.25], [-4.06, -7.63, 8.25], [-11.45, -5.09, 8.45], [-4.69, -0.87, 9.65], [-13.13, -9.31, 9.65], [-10.56, -6.7, 9.93], [-2.17, -3.49, 9.93], [-4.73, -3.5, 12.55], [-13.09, -6.69, 12.55], [-10.58, -9.32, 12.78], [-2.15, -0.87, 12.78], [-3.82, -5.09, 14.04], [-11.68, -7.64, 14.21], [-11.23, -2.55, 14.21], [-8.91, 0.0, 14.39], [-10.58, -5.97, 15.64], [-2.15, -4.22, 15.64], [-4.73, -1.59, 15.87], [-13.09, -8.6, 15.87], [-10.55, -8.6, 18.47], [-2.18, -1.59, 18.47], [-4.69, -4.22, 18.71], [-13.13, -5.97, 18.71], [-6.36, 0.0, 19.96], [-3.6, -2.55, 20.13], [-4.04, -7.64, 20.13], [-11.46, -5.09, 20.31], [-4.69, -0.87, 21.56], [-13.13, -9.32, 21.56], [-10.55, -6.69, 21.79], [-2.18, -3.5, 21.79], [-4.72, -3.48, 24.43], [-13.08, -6.7, 24.39], [-10.57, -9.33, 24.69], [-2.18, -0.9, 24.67], [-3.82, -5.11, 25.87], [-11.7, -7.65, 26.08], [-11.23, -2.6, 26.04], [-8.92, -0.02, 26.23], [-10.59, -5.99, 27.51], [-2.15, -4.25, 27.48], [-4.76, -1.61, 27.8], [-13.14, -8.6, 27.72], [-3.5, -3.64, 43.85], [-6.57, -0.5, 43.06], [-3.46, -2.53, 41.93], [-4.6, -0.7, 42.24], [-7.54, -0.93, 40.62], [-4.54, -3.77, 40.38], [-4.6, -0.43, 38.84], [-4.96, -2.67, 38.5], [-6.23, -0.89, 37.24], [-5.49, -4.43, 37.24], [-4.96, -2.67, 35.99], [-4.6, -0.44, 35.63], [-4.56, -3.8, 34.1], [-7.53, -0.92, 33.84], [-3.51, -2.55, 32.55], [-4.72, -0.74, 32.2], [-6.71, -0.53, 31.37], [-3.67, -3.67, 30.64], [-11.14, -8.73, 43.85], [-4.03, -5.59, 43.06], [-11.1, -7.63, 41.93], [-12.24, -5.8, 42.24], [-4.99, -6.03, 40.62], [-12.18, -8.87, 40.38], [-12.24, -5.53, 38.84], [-12.59, -7.77, 38.5], [-3.69, -5.98, 37.24], [-13.13, -9.52, 37.24], [-12.59, -7.76, 35.99], [-12.23, -5.54, 35.62], [-12.2, -8.89, 34.08], [-4.99, -6.02, 33.85], [-11.14, -7.64, 32.54], [-12.35, -5.84, 32.19], [-4.17, -5.63, 31.39], [-11.26, -8.76, 30.62], [-8.59, -0.24, 43.85], [-6.57, -7.29, 43.06], [-13.64, -9.33, 41.93], [-4.6, -7.49, 42.24], [-7.54, -7.73, 40.62], [-9.63, -0.37, 40.38], [-4.6, -7.23, 38.84], [-4.96, -9.46, 38.5], [-6.23, -7.68, 37.24], [-10.58, -1.03, 37.24], [-4.96, -9.46, 35.99], [-4.6, -7.23, 35.63], [-9.66, -0.4, 34.11], [-7.53, -7.71, 33.86], [-13.72, -9.34, 32.57], [-4.73, -7.53, 32.23], [-6.72, -7.32, 31.41], [-8.75, -0.25, 30.66], [-6.05, -5.33, 43.85], [-9.12, -2.2, 43.06], [-6.01, -4.23, 41.93], [-7.14, -2.4, 42.24], [-10.08, -2.63, 40.62], [-7.08, -5.47, 40.38], [-7.15, -2.13, 38.84], [-7.5, -4.37, 38.5], [-8.78, -2.59, 37.24], [-8.03, -6.13, 37.24], [-7.5, -4.37, 35.99], [-7.14, -2.14, 35.63], [-7.12, -5.49, 34.11], [-10.07, -2.61, 33.86], [-6.07, -4.23, 32.57], [-7.28, -2.43, 32.21], [-9.28, -2.22, 31.39], [-6.21, -5.35, 30.68], [-0.96, -1.94, 43.85], [-9.12, -8.99, 43.06], [-0.92, -0.84, 41.93], [-7.14, -9.19, 42.24], [-10.08, -9.42, 40.62], [-1.99, -2.07, 40.38], [-7.15, -8.92, 38.84], [-2.41, -0.97, 38.5], [-8.78, -9.38, 37.24], [-2.94, -2.73, 37.24], [-2.41, -0.97, 35.99], [-7.15, -8.93, 35.64], [-2.02, -2.11, 34.1], [-10.07, -9.42, 33.83], [-0.98, -0.84, 32.58], [-7.27, -9.23, 32.25], [-9.24, -9.03, 31.37], [-1.15, -1.93, 30.68], [-8.59, -7.03, 43.85], [-11.67, -3.9, 43.06], [-8.55, -5.93, 41.93], [-9.69, -4.1, 42.24], [-2.44, -4.33, 40.62], [-9.63, -7.17, 40.38], [-9.7, -3.83, 38.84], [-10.05, -6.07, 38.5], [-11.32, -4.29, 37.24], [-10.58, -7.82, 37.24], [-10.05, -6.07, 35.99], [-9.69, -3.83, 35.64], [-9.66, -7.2, 34.1], [-2.43, -4.33, 33.83], [-8.63, -5.92, 32.58], [-9.83, -4.12, 32.23], [-11.8, -3.94, 31.35], [-8.76, -7.02, 30.69]], "largest_force_eV_per_A": 0.052}, "run_times": ["structure search with the learned potential PET-MAD and D3 (204 atoms): 627 s on 16 vCPUs (AMD EPYC).", "r²SCAN+rVV10 potentials and edges of a bulk crystal in our DFT code (24 atoms): 32 s on 16 vCPUs (Intel Xeon).", "HSE06 band edges of a bulk crystal in our DFT code (24 atoms): 33 s on 60 vCPUs (Intel Xeon).", "r²SCAN+rVV10 relaxation of a slab in our DFT code, 7 runs (96 to 204 atoms): 56 to 1,162 s each on 16 vCPUs (AMD EPYC, Intel Xeon).", "r²SCAN+rVV10 single point of a slab in our DFT code, 3 runs (204 atoms): 564 to 628 s each on 60 vCPUs (Intel Xeon).", "r²SCAN+rVV10 single point of a slab in our DFT code, 4 runs (96 to 108 atoms): 152 to 234 s each on 16 vCPUs (AMD EPYC, Intel Xeon)."]}